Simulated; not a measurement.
{"material": "C2/c PrNbO₄(110) on R-3m LiRhO₂(0001)", "family": "junctions of semiconductors and insulators", "design": {"substrate": "LiRhO2", "film": "PrNbO4", "fit": 1}, "method": "One abrupt interface between two stoichiometric slabs in vacuum, at 0 K, with the film strained to the substrate. Indices are on the axes of each space group's standard setting. Each crystal was relaxed beforehand in r²SCAN+rVV10 in VASP. The learned potential PET-MAD ranked its faces and endings, and with D3 chose the arrangement, and but for magnetic metals and some other magnets set the film's thinning and inner displacements and each slab's far face, which DFT holds as they are. r²SCAN+rVV10 in our DFT code (PAW, 480 eV, dipole correction) relaxed up to 6 Å on each side of the interface, and the same atoms of each slab alone, for up to three pairs of endings. The values are those of the pair with the highest work of separation less the cost of its two cuts, which is the potential's less what the bare slabs gain in DFT. Band edges are those of the unstrained bulk crystals in HSE06, plus any spin–orbit shift from r²SCAN in VASP, lined up by the atoms' potentials in each slab's middle, and followed to the interface along any field there.", "check_against_measurements": {"summary": "The valence offsets were compared with published measurements on 103 pairs, whatever face was measured, and the conduction offsets on 40, many of them derived from measured gaps. They were 0.91 and 0.93 eV off (root mean square). Half of the valence offsets were within 0.38 eV, but 19 missed by over 1 eV, and the worst by 3.9 eV. Sorted afterwards, those with a face that is said to be made neutral by a partly filled plane, or with a warning of a field, did no better than predicting no change, and those with a gap of over 6 eV were about 1.2 eV off. The work and the dipole are unchecked. About a fifth of the library was added after this comparison: most of its magnets, ordered alloys and semimetals, every crystal of over 24 atoms, and those with Pr, Nd or a noble gas.", "properties": {"valence offset": {"bar": "missed, with a mean error in a change of 0.92 eV, against a bar of 0.35 and 1.76 for predicting no change", "least_change_taken_as_resolved": "0.95 eV"}, "conduction offset": {"bar": "missed, with a mean error in a change of 0.70 eV, against a bar of 0.35 and 1.42 for predicting no change", "least_change_taken_as_resolved": "0.95 eV"}}}, "known_limit": "Our DFT code often warns that a k-mesh, which is shifted off Γ, lacks the crystal's symmetry. For 107 bulk crystals with that warning, the HSE06 gaps were within 0.1 eV of VASP's. Its effect on the slabs is untested.", "warnings": ["The 4f electrons of Pr are held in the core, as for a trivalent atom, by pslibrary's PAW files with an added f projector that was set by agreement with VASP.", "In real PrNbO₄, 4f levels can lie inside this gap, which may then be narrower by over 1 eV, with a higher valence edge, and neither code has them.", "Nothing tests how far the two crystals would react in time, or whether this interface could be grown. Other faces, endings or oxygen contents can give very different values."], "caution": "Some of these results are doubtful; see the notes after them.", "substrate": {"formula": "LiRhO2", "space_group": "R-3m", "lattice_lengths_A": [3.034, 3.034, 13.973], "face": "(0001)", "cells_in_the_ending": 2, "outer_planes_before_relaxing": "Li, O₂ at 1.2 Å, Rh₂ at 2.3 Å", "on_the_relaxed_bare_face": "each element's outermost atom lies at a depth of 0.0 Å for Li, 0.8 Å for O and 1.9 Å for Rh", "hse06_gap_eV": 3.38, "r2scan_rvv10_gap_without_spin_orbit_coupling_eV": 1.85, "spin_orbit_coupling_included": true, "bare_ionisation_energy_eV": 3.81, "bare_electron_affinity_eV": 0.43}, "film": {"formula": "PrNbO4", "space_group": "C2/c", "lattice_lengths_A": [7.299, 11.378, 5.19], "face": "(110)", "cells_in_the_ending": 1, "outer_planes_before_relaxing": "PrO, O at 0.5 Å, O at 0.8 Å, NbO at 1.4 Å", "on_the_relaxed_bare_face": "each element's outermost atom lies at a depth of 0.0 Å for O, 0.4 Å for Pr and 1.4 Å for Nb", "note": "The lattice lengths are the unstrained crystal's, and the bare levels the strained film's.", "hse06_gap_eV": 5.24, "r2scan_rvv10_gap_without_spin_orbit_coupling_eV": 4.17, "spin_orbit_coupling_included": true, "bare_ionisation_energy_eV": 5.81, "bare_electron_affinity_eV": 0.57}, "fit": "2 cells of PrNbO₄(110) on 8 of LiRhO₂(0001), with [001] along [10-10], in 63.8 Å² and 224 atoms; the film is strained by +1.7% and −4.3% in the plane and +1.1% along its normal", "values": {"valence_offset_eV": -1.65, "conduction_offset_eV": 0.2, "work_of_separation_J_per_m2": 1.93, "shortest_distance_across_A": 1.82, "interface_dipole_eV": 0.35, "alignment": "straddling (type I), with the lower conduction edge in LiRhO₂ and the higher valence edge in LiRhO₂"}, "standard_errors": {}, "definitions": {"valence_offset_eV": "The film's valence edge less the substrate's.", "conduction_offset_eV": "The film's conduction edge less the substrate's.", "work_of_separation_J_per_m2": "The energy to part the interface into two relaxed slabs, with the film still strained.", "shortest_distance_across_A": "The shortest distance between an atom of the substrate and one of the film.", "interface_dipole_eV": "How far joining raises the film's levels against the substrate's, from where a common vacuum level puts them."}, "search": ["the learned potential PET-MAD, with D3's dispersion, relaxed 32 placings, and has a work of separation of 1.96 J/m² for this one", "LiRhO₂(0001) is made neutral by a partly filled outer plane, and ends, before relaxing and in 2 cells of its face, in Li, O₂ at 1.2 Å, Rh₂ at 2.3 Å", "PrNbO₄ ends, before relaxing and in one cell of its face, in PrO, O at 0.5 Å, O at 0.8 Å, NbO at 1.4 Å", "the potential has no spin, and was given La in place of Pr"], "other_endings": [], "bonding": "shortest distance across 1.82 Å (O–Li, the film's atom first); contacts within 1.17 times their covalent radii and 0.7 Å of both atoms' shortest: O–Li 14.1 per nm² at 1.82–2.11 Å, Pr–O 9.4 per nm² at 2.42–2.96 Å", "structure": {"cell_A": [[0.0, 5.256, 0.0], [-12.137, 0.0, 0.0], [0.0, 0.0, 51.2]], "symbols": "Li O O Rh Rh O O Li Li O O Rh Rh O O Li Li O O Rh Rh O O Li Li O O Rh Rh O O Li Li O O Rh Rh O O Li Li O O Rh Rh O O Li Li O O Rh Rh O O Li Li O O Rh Rh O O Li Li O O Rh Rh O O Li Li O O Rh Rh O O Li Li O O Rh Rh O O Li Li O O Rh Rh O O Li Li O O Rh Rh O O Li Li O O Rh Rh O O Li Li O O Rh Rh O O Li Li O O Rh Rh O O Li Pr O O O Nb O O Nb O O O Pr Pr O O O Nb O O Nb O O O Pr Pr O O O Nb O O Nb O O O Pr Pr O O O Nb O O Nb O O O Pr Pr O O O Nb O O Nb O O O Pr Pr O O O Nb O O Nb O O O Pr Pr O O O Nb O O Nb O O O Pr Pr O O O Nb O O Nb O O O Pr", "substrate_atoms": 128, "positions_from_the_learned_potential_A": [[-9.1, 3.55, 6.63], [-7.59, 2.68, 7.4], [-9.1, 5.22, 7.47], [-9.1, 1.75, 8.49], [-7.59, 4.39, 8.56], [-7.59, 0.91, 9.6], [-9.1, 3.47, 9.63], [-7.58, 2.63, 10.84], [-9.1, 5.25, 10.86], [-9.1, 1.75, 12.08], [-7.59, 4.38, 12.08], [-7.59, 0.88, 13.16], [-9.1, 3.5, 13.16], [-9.1, 5.26, 14.25], [-7.59, 2.63, 14.25], [-9.1, 1.75, 15.49], [-7.59, 4.38, 15.49], [-7.59, 0.88, 16.73], [-9.1, 3.5, 16.73], [-9.1, 5.26, 17.82], [-7.59, 2.63, 17.82], [-7.59, 4.38, 18.9], [-9.1, 1.75, 18.9], [-7.6, 0.86, 20.15], [-9.1, 3.47, 20.16], [-9.1, 0.04, 21.43], [-7.63, 2.63, 21.4], [-7.58, 4.37, 22.49], [-9.08, 1.76, 22.53], [-9.12, 3.54, 23.62], [-7.54, 0.85, 23.6], [-6.52, 2.58, 25.23], [-6.07, 3.55, 6.63], [-4.55, 2.68, 7.4], [-6.07, 5.22, 7.47], [-6.07, 1.75, 8.49], [-4.55, 4.39, 8.56], [-4.55, 0.91, 9.6], [-6.07, 3.47, 9.63], [-4.55, 2.63, 10.84], [-6.06, 5.25, 10.86], [-6.07, 1.75, 12.08], [-4.55, 4.38, 12.08], [-4.55, 0.88, 13.16], [-6.07, 3.5, 13.16], [-6.07, 5.26, 14.25], [-4.55, 2.63, 14.25], [-6.07, 1.75, 15.49], [-4.55, 4.38, 15.49], [-4.55, 0.88, 16.73], [-6.07, 3.5, 16.73], [-6.07, 5.26, 17.82], [-4.55, 2.63, 17.82], [-4.55, 4.38, 18.9], [-6.07, 1.75, 18.9], [-4.56, 0.89, 20.1], [-6.07, 3.51, 20.13], [-6.11, 5.23, 21.35], [-4.58, 2.59, 21.29], [-4.54, 4.36, 22.37], [-6.06, 1.75, 22.42], [-6.03, 3.49, 23.49], [-4.51, 0.86, 23.38], [-5.93, 0.01, 24.46], [-3.03, 3.55, 6.63], [-1.52, 2.68, 7.4], [-3.04, 5.22, 7.47], [-3.04, 1.75, 8.49], [-1.52, 4.39, 8.56], [-1.52, 0.91, 9.6], [-3.04, 3.47, 9.63], [-1.51, 2.63, 10.84], [-3.03, 5.25, 10.86], [-3.03, 1.75, 12.08], [-1.52, 4.38, 12.08], [-1.52, 0.88, 13.16], [-3.03, 3.5, 13.16], [-3.03, 5.26, 14.25], [-1.52, 2.63, 14.25], [-3.03, 1.75, 15.49], [-1.52, 4.38, 15.49], [-1.52, 0.88, 16.73], [-3.03, 3.5, 16.73], [-3.03, 5.26, 17.82], [-1.52, 2.63, 17.82], [-1.52, 4.38, 18.9], [-3.03, 1.75, 18.9], [-1.5, 0.88, 20.12], [-3.04, 3.54, 20.1], [-3.03, 5.24, 21.28], [-1.46, 2.62, 21.34], [-1.53, 4.39, 22.42], [-3.03, 1.74, 22.35], [-3.04, 3.48, 23.43], [-1.57, 0.88, 23.49], [-0.42, 4.83, 25.1], [-12.14, 3.55, 6.63], [-10.62, 2.68, 7.4], [-0.0, 5.22, 7.47], [-0.0, 1.75, 8.49], [-10.62, 4.39, 8.56], [-10.62, 0.91, 9.6], [-0.0, 3.47, 9.63], [-10.62, 2.63, 10.84], [-12.13, 5.25, 10.86], [-12.14, 1.75, 12.08], [-10.62, 4.38, 12.08], [-10.62, 0.88, 13.16], [-12.14, 3.5, 13.16], [-12.14, 5.26, 14.25], [-10.62, 2.63, 14.25], [-12.14, 1.75, 15.49], [-10.62, 4.38, 15.49], [-10.62, 0.88, 16.73], [-12.14, 3.5, 16.73], [-12.14, 5.26, 17.82], [-10.62, 2.63, 17.82], [-10.62, 4.38, 18.9], [-12.14, 1.75, 18.9], [-10.62, 0.87, 20.16], [-0.01, 3.51, 20.14], [-12.12, 0.02, 21.39], [-10.59, 2.65, 21.45], [-10.63, 4.42, 22.5], [-0.02, 1.76, 22.49], [-0.05, 3.54, 23.5], [-10.62, 0.91, 23.66], [-10.71, 2.69, 24.38], [-9.59, 3.68, 44.27], [-1.75, 2.62, 44.57], [-11.7, 4.65, 43.92], [-11.17, 2.08, 43.58], [-0.9, 3.52, 43.22], [-8.29, 2.26, 42.95], [-9.58, 4.88, 42.33], [-10.98, 0.88, 42.12], [-0.75, 2.43, 41.64], [-0.08, 5.04, 41.21], [-10.31, 2.0, 40.8], [-8.32, 3.38, 40.73], [-11.86, 3.31, 39.41], [-9.91, 4.7, 39.38], [-7.97, 1.72, 38.91], [-1.3, 1.7, 38.59], [-9.25, 0.57, 38.08], [-10.6, 1.8, 37.84], [-11.88, 4.59, 37.29], [-1.09, 0.56, 37.05], [-9.05, 4.7, 36.54], [-8.43, 2.05, 36.21], [-0.42, 1.69, 35.75], [-10.62, 3.08, 35.71], [-8.07, 0.38, 34.42], [-0.06, 4.39, 34.39], [-10.25, 1.42, 33.92], [-9.65, 4.02, 33.59], [-11.53, 0.27, 33.09], [-0.75, 1.5, 32.85], [-8.09, 1.66, 32.3], [-9.44, 2.88, 32.06], [-11.33, 4.39, 31.55], [-10.72, 1.74, 31.22], [-8.79, 4.03, 30.75], [-0.77, 2.76, 30.71], [-10.37, 0.09, 29.37], [-8.44, 1.53, 29.37], [-0.48, 1.06, 28.85], [-11.89, 3.63, 28.62], [-1.71, 5.15, 27.96], [-9.0, 4.04, 27.82], [-10.43, 1.28, 27.19], [-11.83, 2.5, 27.08], [-1.45, 3.85, 26.55], [-0.91, 1.23, 26.26], [-11.0, 3.65, 25.89], [-9.07, 5.19, 25.61], [-3.53, 1.05, 44.27], [-7.82, 5.25, 44.57], [-5.63, 2.02, 43.92], [-5.1, 4.71, 43.58], [-6.97, 0.89, 43.22], [-2.22, 4.89, 42.95], [-3.51, 2.25, 42.33], [-4.91, 3.51, 42.12], [-6.82, 5.05, 41.64], [-6.15, 2.42, 41.21], [-4.24, 4.63, 40.8], [-2.25, 0.76, 40.73], [-5.79, 0.68, 39.41], [-3.85, 2.07, 39.38], [-1.9, 4.35, 38.91], [-7.36, 4.33, 38.59], [-3.18, 3.2, 38.08], [-4.53, 4.43, 37.84], [-5.81, 1.96, 37.29], [-7.16, 3.19, 37.05], [-2.98, 2.07, 36.54], [-2.37, 4.67, 36.21], [-6.49, 4.32, 35.75], [-4.55, 0.45, 35.71], [-2.01, 3.01, 34.42], [-6.13, 1.77, 34.39], [-4.19, 4.04, 33.92], [-3.58, 1.4, 33.59], [-5.47, 2.9, 33.09], [-6.81, 4.13, 32.85], [-2.02, 4.28, 32.3], [-3.37, 0.26, 32.06], [-5.26, 1.77, 31.55], [-4.65, 4.37, 31.22], [-2.73, 1.38, 30.74], [-6.84, 0.16, 30.69], [-4.26, 2.67, 29.36], [-2.32, 4.05, 29.33], [-6.35, 3.8, 28.79], [-5.92, 1.13, 28.58], [-7.77, 2.67, 28.08], [-3.2, 1.01, 27.73], [-4.21, 3.79, 27.08], [-5.48, 5.16, 27.14], [-7.78, 1.78, 26.46], [-6.81, 4.34, 26.1], [-5.13, 1.17, 25.83], [-2.99, 2.21, 25.48]], "relaxed_positions_A": [[-9.1, 3.55, 6.63], [-7.59, 2.68, 7.4], [-9.1, 5.22, 7.47], [-9.1, 1.75, 8.49], [-7.59, 4.39, 8.56], [-7.59, 0.91, 9.6], [-9.1, 3.47, 9.63], [-7.58, 2.63, 10.84], [-9.1, 5.25, 10.86], [-9.1, 1.75, 12.08], [-7.59, 4.38, 12.08], [-7.59, 0.88, 13.16], [-9.1, 3.5, 13.16], [-9.1, 5.26, 14.25], [-7.59, 2.63, 14.25], [-9.1, 1.75, 15.49], [-7.59, 4.38, 15.49], [-7.59, 0.88, 16.73], [-9.1, 3.5, 16.73], [-9.1, 5.26, 17.82], [-7.59, 2.63, 17.82], [-7.59, 4.38, 18.9], [-9.1, 1.75, 18.9], [-7.59, 0.86, 20.16], [-9.1, 3.47, 20.17], [-9.1, 0.05, 21.48], [-7.63, 2.63, 21.43], [-7.58, 4.38, 22.51], [-9.09, 1.77, 22.57], [-9.11, 3.55, 23.66], [-7.55, 0.85, 23.63], [-6.51, 2.58, 25.24], [-6.07, 3.55, 6.63], [-4.55, 2.68, 7.4], [-6.07, 5.22, 7.47], [-6.07, 1.75, 8.49], [-4.55, 4.39, 8.56], [-4.55, 0.91, 9.6], [-6.07, 3.47, 9.63], [-4.55, 2.63, 10.84], [-6.06, 5.25, 10.86], [-6.07, 1.75, 12.08], [-4.55, 4.38, 12.08], [-4.55, 0.88, 13.16], [-6.07, 3.5, 13.16], [-6.07, 5.26, 14.25], [-4.55, 2.63, 14.25], [-6.07, 1.75, 15.49], [-4.55, 4.38, 15.49], [-4.55, 0.88, 16.73], [-6.07, 3.5, 16.73], [-6.07, 5.26, 17.82], [-4.55, 2.63, 17.82], [-4.55, 4.38, 18.9], [-6.07, 1.75, 18.9], [-4.55, 0.88, 20.12], [-6.06, 3.51, 20.14], [-6.11, 5.23, 21.37], [-4.58, 2.6, 21.32], [-4.54, 4.36, 22.4], [-6.06, 1.74, 22.45], [-6.03, 3.49, 23.51], [-4.51, 0.85, 23.4], [-5.94, 0.02, 24.5], [-3.03, 3.55, 6.63], [-1.52, 2.68, 7.4], [-3.04, 5.22, 7.47], [-3.04, 1.75, 8.49], [-1.52, 4.39, 8.56], [-1.52, 0.91, 9.6], [-3.04, 3.47, 9.63], [-1.51, 2.63, 10.84], [-3.03, 5.25, 10.86], [-3.03, 1.75, 12.08], [-1.52, 4.38, 12.08], [-1.52, 0.88, 13.16], [-3.03, 3.5, 13.16], [-3.03, 5.26, 14.25], [-1.52, 2.63, 14.25], [-3.03, 1.75, 15.49], [-1.52, 4.38, 15.49], [-1.52, 0.88, 16.73], [-3.03, 3.5, 16.73], [-3.03, 5.26, 17.82], [-1.52, 2.63, 17.82], [-1.52, 4.38, 18.9], [-3.03, 1.75, 18.9], [-1.51, 0.88, 20.14], [-3.04, 3.53, 20.12], [-3.03, 5.24, 21.32], [-1.46, 2.63, 21.37], [-1.53, 4.39, 22.45], [-3.03, 1.74, 22.39], [-3.04, 3.49, 23.47], [-1.57, 0.88, 23.52], [-0.41, 4.86, 25.14], [-12.14, 3.55, 6.63], [-10.62, 2.68, 7.4], [-0.0, 5.22, 7.47], [-0.0, 1.75, 8.49], [-10.62, 4.39, 8.56], [-10.62, 0.91, 9.6], [-0.0, 3.47, 9.63], [-10.62, 2.63, 10.84], [-12.13, 5.25, 10.86], [-12.14, 1.75, 12.08], [-10.62, 4.38, 12.08], [-10.62, 0.88, 13.16], [-12.14, 3.5, 13.16], [-12.14, 5.26, 14.25], [-10.62, 2.63, 14.25], [-12.14, 1.75, 15.49], [-10.62, 4.38, 15.49], [-10.62, 0.88, 16.73], [-12.14, 3.5, 16.73], [-12.14, 5.26, 17.82], [-10.62, 2.63, 17.82], [-10.62, 4.38, 18.9], [-12.14, 1.75, 18.9], [-10.62, 0.87, 20.18], [-0.01, 3.5, 20.16], [-12.11, 0.03, 21.43], [-10.59, 2.66, 21.48], [-10.63, 4.42, 22.54], [-0.02, 1.77, 22.53], [-0.05, 3.55, 23.54], [-10.61, 0.9, 23.71], [-10.7, 2.69, 24.42], [-9.61, 3.67, 44.23], [-1.76, 2.61, 44.53], [-11.72, 4.64, 43.88], [-11.18, 2.07, 43.54], [-0.92, 3.51, 43.19], [-8.31, 2.25, 42.91], [-9.59, 4.87, 42.29], [-10.99, 0.88, 42.08], [-0.77, 2.42, 41.6], [-0.1, 5.03, 41.17], [-10.32, 1.99, 40.76], [-8.34, 3.38, 40.69], [-11.88, 3.3, 39.37], [-9.93, 4.69, 39.34], [-7.99, 1.71, 38.87], [-1.31, 1.69, 38.55], [-9.27, 0.56, 38.04], [-10.62, 1.8, 37.8], [-11.89, 4.58, 37.25], [-1.11, 0.55, 37.01], [-9.07, 4.69, 36.5], [-8.45, 2.04, 36.17], [-0.44, 1.69, 35.71], [-10.64, 3.07, 35.68], [-8.09, 0.37, 34.38], [-0.08, 4.39, 34.35], [-10.27, 1.41, 33.88], [-9.67, 4.02, 33.56], [-11.55, 0.26, 33.05], [-0.76, 1.5, 32.81], [-8.11, 1.65, 32.26], [-9.46, 2.88, 32.02], [-11.35, 4.39, 31.51], [-10.74, 1.74, 31.18], [-8.8, 4.02, 30.71], [-0.78, 2.75, 30.7], [-10.38, 0.09, 29.38], [-8.45, 1.51, 29.38], [-0.47, 1.05, 28.87], [-11.86, 3.61, 28.65], [-1.73, 5.16, 27.99], [-9.01, 4.04, 27.83], [-10.43, 1.27, 27.19], [-11.82, 2.51, 27.1], [-1.45, 3.87, 26.57], [-0.92, 1.24, 26.28], [-10.99, 3.67, 25.92], [-9.05, 5.18, 25.65], [-3.54, 1.04, 44.23], [-7.83, 5.24, 44.53], [-5.65, 2.02, 43.88], [-5.11, 4.7, 43.54], [-6.99, 0.89, 43.19], [-2.24, 4.88, 42.91], [-3.52, 2.25, 42.29], [-4.92, 3.5, 42.08], [-6.84, 5.05, 41.6], [-6.17, 2.41, 41.17], [-4.25, 4.62, 40.76], [-2.27, 0.75, 40.69], [-5.81, 0.67, 39.37], [-3.86, 2.06, 39.34], [-1.92, 4.34, 38.87], [-7.38, 4.32, 38.55], [-3.2, 3.19, 38.04], [-4.55, 4.42, 37.8], [-5.83, 1.95, 37.25], [-7.17, 3.18, 37.01], [-3.0, 2.06, 36.5], [-2.38, 4.66, 36.17], [-6.51, 4.31, 35.71], [-4.57, 0.44, 35.68], [-2.02, 3.0, 34.38], [-6.15, 1.76, 34.35], [-4.2, 4.04, 33.88], [-3.6, 1.39, 33.56], [-5.48, 2.89, 33.05], [-6.83, 4.12, 32.81], [-2.04, 4.28, 32.26], [-3.39, 0.25, 32.02], [-5.28, 1.76, 31.51], [-4.67, 4.36, 31.18], [-2.74, 1.38, 30.71], [-6.85, 0.14, 30.67], [-4.28, 2.67, 29.37], [-2.32, 4.03, 29.33], [-6.36, 3.79, 28.81], [-5.9, 1.11, 28.61], [-7.79, 2.67, 28.1], [-3.21, 1.02, 27.77], [-4.19, 3.8, 27.1], [-5.47, 5.17, 27.15], [-7.76, 1.79, 26.48], [-6.8, 4.36, 26.11], [-5.1, 1.19, 25.86], [-2.97, 2.22, 25.53]], "largest_force_eV_per_A": 0.016}, "notes_on_the_results": {"warnings": ["LiRhO₂'s bare levels, and so the dipole, are those of its partly filled plane, and may be far from a real surface's. So may the line-up, where the crystals hardly bond.", "The joined cell has rearranged, moving an atom of Li in LiRhO₂ by 3.0 Å, and another search could end elsewhere."]}, "run_times": ["structure search with the learned potential PET-MAD and D3 (224 atoms): 636 s on 16 vCPUs (AMD EPYC).", "r²SCAN+rVV10 potentials and edges of a bulk crystal in our DFT code, 2 runs (4 to 12 atoms): 7 s each on 16 vCPUs (AMD EPYC).", "HSE06 band edges of a bulk crystal in our DFT code (4 atoms): 5 s on 16 vCPUs (AMD EPYC).", "HSE06 band edges of a bulk crystal in our DFT code (12 atoms): 40 s on 16 vCPUs (AMD EPYC).", "r²SCAN+rVV10 relaxation of a slab in our DFT code, 3 runs (96 to 224 atoms): 90 to 716 s each on 16 vCPUs (AMD EPYC).", "r²SCAN+rVV10 single point of a slab in our DFT code, 3 runs (96 to 224 atoms): 31 to 196 s each on 16 vCPUs (AMD EPYC, Intel Xeon)."]}